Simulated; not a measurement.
{"series": "Adsorption of the hydrogen halides on Si(111), with one Cl on each top Si atom, beyond DFT", "what_changes": "the halogen", "about": "These values are gathered from the members' own records, and the series may have further members that aren't given here. A pair of members is compared in the methods that have both. The methods disagree on it if two put it in opposite orders, each by more than any stated margin, and it's otherwise too close to tell if one is within that margin. Signs are counted likewise. A percentage is null where the mean size is within the margin. Agreement between methods doesn't show that they're right.", "quantities": [{"quantity": "adsorption energy, in eV", "methods_and_checks": ["Plane-wave PAW DFT, with one adsorbate in a periodic slab's cell. A learned potential proposed the poses, r²SCAN+rVV10 relaxed the best, and the other functionals took its lowest structure, which they relaxed again on metals and left as it was elsewhere, so another form may be lower in them. Each value is for the lowest structure found in which the adsorbate stays whole, counted from the clean slab and the free adsorbate, and is negative for binding. A member that reacted in every start, or in effect in its lowest structure, is missing. Reactions weren't searched for and no barrier was calculated, so a member with no remark on a lower product may be only metastable too. Members can also differ in their cell, as each one's coverage shows, and unlike surfaces in their slab's thickness and in how fully they're ended. The methods beyond DFT are single points on r²SCAN+rVV10's structures. The RPA takes the whole slab and PBEsol's orbitals, and rSE adds renormalised single excitations. A CCSD(T)-corrected value is RPA+rSE's on the slab, or failing that r²SCAN+rVV10's, plus CCSD(T)'s difference from it on a capped cluster."], "members": [{"member": "HF", "note": "0.9 per nm²; no bond to the surface; in r²SCAN+rVV10 its class is unchecked against measurements; in CCSD(T) its class is unchecked against measurements", "CCSD(T)-corrected": -0.12, "RPA+rSE": -0.15, "RPA": -0.08, "r²SCAN+rVV10": -0.17, "rev-vdW-DF2": -0.13, "RPBE-D3": -0.14, "HSE06-D3": -0.13, "ωB97M-V": -0.14}, {"member": "HCl", "note": "0.9 per nm²; no bond to the surface; in r²SCAN+rVV10 its class is unchecked against measurements; in CCSD(T) its class is unchecked against measurements", "CCSD(T)-corrected": -0.15, "RPA+rSE": -0.15, "RPA": -0.11, "r²SCAN+rVV10": -0.15, "rev-vdW-DF2": -0.14, "RPBE-D3": -0.15, "HSE06-D3": -0.16, "ωB97M-V": -0.15}], "agreement": {"margin": 0.05, "all methods": {"on_each_member's_sign": {"agree": 2, "disagree": 0}, "on_each_pair's_order": {"agree": 0, "disagree": 0, "too_close_to_tell": 1}}, "RPA+rSE against CCSD(T)-corrected": {"on_each_member's_sign": {"agree": 2, "disagree": 0}, "on_each_pair's_order": {"agree": 0, "disagree": 0, "too_close_to_tell": 1}, "mean_difference": -0.015, "mean_absolute_difference_as_percent_of_the_mean_size": 11.1, "mean_absolute_difference_in_changes_between_members_as_percent_of_their_mean_size": null}, "RPA against CCSD(T)-corrected": {"on_each_member's_sign": {"agree": 2, "disagree": 0}, "on_each_pair's_order": {"agree": 0, "disagree": 0, "too_close_to_tell": 1}, "mean_difference": 0.04, "mean_absolute_difference_as_percent_of_the_mean_size": 29.6, "mean_absolute_difference_in_changes_between_members_as_percent_of_their_mean_size": null}, "r²SCAN+rVV10 against CCSD(T)-corrected": {"on_each_member's_sign": {"agree": 2, "disagree": 0}, "on_each_pair's_order": {"agree": 0, "disagree": 0, "too_close_to_tell": 1}, "mean_difference": -0.025, "mean_absolute_difference_as_percent_of_the_mean_size": 18.5, "mean_absolute_difference_in_changes_between_members_as_percent_of_their_mean_size": null}, "rev-vdW-DF2 against CCSD(T)-corrected": {"on_each_member's_sign": {"agree": 2, "disagree": 0}, "on_each_pair's_order": {"agree": 0, "disagree": 0, "too_close_to_tell": 1}, "mean_difference": 0.0, "mean_absolute_difference_as_percent_of_the_mean_size": 7.4, "mean_absolute_difference_in_changes_between_members_as_percent_of_their_mean_size": null}, "RPBE-D3 against CCSD(T)-corrected": {"on_each_member's_sign": {"agree": 2, "disagree": 0}, "on_each_pair's_order": {"agree": 0, "disagree": 0, "too_close_to_tell": 1}, "mean_difference": -0.01, "mean_absolute_difference_as_percent_of_the_mean_size": 7.4, "mean_absolute_difference_in_changes_between_members_as_percent_of_their_mean_size": null}, "HSE06-D3 against CCSD(T)-corrected": {"on_each_member's_sign": {"agree": 2, "disagree": 0}, "on_each_pair's_order": {"agree": 0, "disagree": 0, "too_close_to_tell": 1}, "mean_difference": -0.01, "mean_absolute_difference_as_percent_of_the_mean_size": 7.4, "mean_absolute_difference_in_changes_between_members_as_percent_of_their_mean_size": null}, "ωB97M-V against CCSD(T)-corrected": {"on_each_member's_sign": {"agree": 2, "disagree": 0}, "on_each_pair's_order": {"agree": 0, "disagree": 0, "too_close_to_tell": 1}, "mean_difference": -0.01, "mean_absolute_difference_as_percent_of_the_mean_size": 7.4, "mean_absolute_difference_in_changes_between_members_as_percent_of_their_mean_size": null}}}]}